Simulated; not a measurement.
{"subject": "Segregation of N to the Σ5 (210)[001] symmetric tilt boundary of Cu (fcc)", "series": ["Guests at the Σ5 (210)[001] symmetric tilt boundary of Cu (fcc), in which the guest changes", "N at the grain boundaries of Cu (fcc), in which the boundary changes", "N at the Σ5 (210)[001] symmetric tilt boundary of fcc metals, in which the host changes"], "method": "Plane-wave PAW r²SCAN in our DFT code, at a cutoff of 510 eV, with no spin–orbit coupling, zero-point energy or entropy. The periodic cell has 180 sites and one guest for every 0.86 nm² of the boundary, 8.8 Å from its images. Its size is fixed, and its second boundary, whose atoms are held, is 12.3 Å away. The learned potential PET-MAD proposed forms at the boundary from 47 starts. r²SCAN relaxed 6 of those forms, mostly the likeliest to be lowest. The perfect crystal, in a cell of 108 sites, was searched likewise. The starts had the guest both on sites and in holes, and an atom that it replaces goes to the perfect crystal. A guest beside a vacancy wasn't tried, and a large one may lie lower there. Relaxations ran to 0.015 eV/Å, looser than the program's default, on 4 k-points with a Gaussian smearing of 0.25 eV. Each energy is a single point on 27 k-points, at a smearing of 0.15 eV, with a search for lower electronic states, extrapolated to no smearing. In those the program solves a few k-points and interpolates to the rest, which isn't its default, and the search's trials take a coarser mesh. The other cells' meshes are about as dense. The other methods are such single points on r²SCAN's lowest structures, scaled to their own volume of Cu: PBEsol (480 eV, lengths × 0.9964) and RPBE (480 eV, lengths × 1.0269). Neighbours are an element's atoms up to 1.25 times as far as its nearest. A segregation energy is a form's energy less that of the guest's lowest form in the perfect crystal, so a negative one means that the boundary binds it. Whether the guest would dissolve or precipitate isn't tested.", "known_errors": "In our tests on 14 cases in metals, twice the area moved the lowest segregation energy by 0.04 eV on average (6% of the mean size, and at most 0.20 eV), and the change in the work of separation by 0.05 eV on average (5% of the mean size, and at most 0.39 eV). Harder searches on other potentials found a form over 0.05 eV lower, in the bulk or at the boundary, in none of 40 random cases, and on the faces in 1 of 40.", "lab_check": "This sort missed its lab check, of segregation energies in metals. Differences between guests' enthalpies in one metal were off by 0.43 eV, or 139% of their measured size. The median of three of our higher-energy boundaries stood for a polycrystal. Ours is the lowest site's energy at 0 K, while a measurement is made hot, and averages over many sites.", "clean_boundary": {"method": "r²SCAN", "crystal": "fcc", "sigma": 5, "disorientation_deg": 36.87, "energy_J_m2": 0.999, "excess_volume_A": 0.35, "work_of_separation_J_m2": 2.86, "roomiest_hole_radius_A": 2.02, "roomiest_hole_radius_in_the_bulk_A": 1.79, "repeat_in_coincidence_cells": 1, "found_by": "A search of 1,082 trials on interatomic potentials, ranked by the learned PET-MAD, varied the grains' slide, the boundary's number of atoms and its repeat, at the crystal's composition. r²SCAN relaxed the lowest candidates, and this is the lowest of those that ended soundly, or the simplest that ties with it."}, "in_the_perfect_crystal": [{"form": "interstitial", "r²SCAN": {"nearest_site_of_the_clean_cell_A": 1.79, "guest_to_neighbours_A": {"Cu": [1.91, 1.91, 1.91, 1.91, 1.91, 1.91]}, "guest_Voronoi_volume_A3": 7.0, "largest_move_of_the_host_A": 0.13, "guest_Bader_charge_e": -1.26}}, {"form": "off its site, with one Cu site left empty 1.6 Å away", "r²SCAN": {"site_without_the_guest": {"neighbours": "12 Cu at a mean 2.53 Å", "Voronoi_volume_A3": 11.4}, "guest_off_that_site_A": 1.63, "guest_to_neighbours_A": {"Cu": [1.88, 1.89, 1.89, 1.89, 1.98]}, "guest_Voronoi_volume_A3": 9.6, "largest_move_of_the_host_A": 0.1, "guest_Bader_charge_e": -1.16, "above_the_lowest_eV": 0.8}}], "at_the_boundary": [{"form": "interstitial, on the plane", "such_places_per_nm2": 7.0, "r²SCAN": {"nearest_site_of_the_clean_cell_A": 1.79, "guest_to_neighbours_A": {"Cu": [1.94, 1.94, 1.95, 1.95, 1.98, 1.98]}, "guest_Voronoi_volume_A3": 7.9, "largest_move_of_the_host_A": 0.19, "guest_Bader_charge_e": -1.24, "segregation_energy_eV": -0.78}}, {"form": "interstitial, on the plane", "such_places_per_nm2": 13.99, "r²SCAN": {"nearest_site_of_the_clean_cell_A": 1.73, "guest_to_neighbours_A": {"Cu": [1.92, 1.93, 1.93, 1.94, 1.94]}, "guest_Voronoi_volume_A3": 8.9, "largest_move_of_the_host_A": 0.19, "guest_Bader_charge_e": -1.15, "segregation_energy_eV": -0.66}}, {"form": "interstitial, on the plane", "such_places_per_nm2": 7.0, "r²SCAN": {"nearest_site_of_the_clean_cell_A": 1.83, "guest_to_neighbours_A": {"Cu": [2.02, 2.08, 2.09, 2.12, 2.12, 2.12, 2.12]}, "guest_Voronoi_volume_A3": 8.5, "largest_move_of_the_host_A": 0.2, "guest_Bader_charge_e": -1.19, "segregation_energy_eV": -0.65}}, {"form": "interstitial, 1.5 Å from the plane", "such_places_per_nm2": 13.99, "r²SCAN": {"nearest_site_of_the_clean_cell_A": 1.65, "guest_to_neighbours_A": {"Cu": [1.9, 1.92, 1.92, 1.93, 1.94, 2.06]}, "guest_Voronoi_volume_A3": 7.5, "largest_move_of_the_host_A": 0.25, "guest_Bader_charge_e": -1.26, "segregation_energy_eV": -0.5}}, {"form": "in place of Cu, 1.1 Å from the plane", "such_places_per_nm2": 13.99, "r²SCAN": {"site_without_the_guest": {"neighbours": "10 Cu at a mean 2.49 Å", "Voronoi_volume_A3": 11.8}, "guest_off_that_site_A": 0.45, "guest_to_neighbours_A": {"Cu": [1.99, 2.01, 2.08, 2.1, 2.14, 2.24, 2.33]}, "guest_Voronoi_volume_A3": 8.8, "largest_move_of_the_host_A": 0.69, "guest_Bader_charge_e": -1.18, "segregation_energy_eV": -0.36}}, {"form": "interstitial, 0.6 Å from the plane", "such_places_per_nm2": 13.99, "r²SCAN": {"nearest_site_of_the_clean_cell_A": 1.33, "guest_to_neighbours_A": {"Cu": [1.84, 1.86, 1.97, 2.0, 2.0]}, "guest_Voronoi_volume_A3": 8.7, "largest_move_of_the_host_A": 0.54, "guest_Bader_charge_e": -1.17, "segregation_energy_eV": -0.36}}], "lowest_form": {"segregation_energy_eV": {"r²SCAN": -0.78, "PBEsol": -0.75, "RPBE": -0.61}, "agreement": "The methods agree on the sign. In r²SCAN, PBEsol and RPBE the boundary binds the guest. They span 0.17 eV, or 22% of the largest.", "second_code": "On the same structures and the relaxations' k-points, VASP's r²SCAN differs from our DFT code's by +0.004 eV, or 0.5% of the value."}, "cohesion": {"method": "The cell is parted at the weakest cut that was found for the clean boundary (others may be as weak) by 13 Å of vacuum, with a dipole correction, and relaxed. The change in the work of separation is the guest's energy on the faces less that in its lowest form at the boundary (Rice and Wang's measure), so a positive one strengthens it and a negative one embrittles it. This is ideal brittle parting, with no plasticity, and it matters only as far as the guest gathers there. r²SCAN relaxed 3 of the potential's forms on the faces.", "lab_check": "This sort passed its lab check, of the sign of a guest's effect on cohesion in metals. Most of those measurements are loose, and the size of the change is unchecked.", "with_the_guest_in_its_lowest_form_on_or_just_under_either_face": {"form": "in the outermost plane of a face, with one Cu site left empty 2.9 Å away", "r²SCAN": {"site_without_the_guest": {"neighbours": "6 Cu at a mean 2.46 Å"}, "guest_off_that_site_A": 2.88, "guest_to_neighbours_A": {"Cu": [1.88, 1.9, 1.91, 1.92, 2.33]}, "largest_move_of_the_host_A": 0.14, "guest_Bader_charge_e": -1.15, "change_in_work_function_eV": 0.1, "segregation_energy_eV": -1.21}, "change_in_work_of_separation_eV_per_guest": {"r²SCAN": -0.43, "PBEsol": -0.49, "RPBE": -0.44}, "at_this_coverage": {"r²SCAN": {"J_m2": -0.08, "percent_of_the_clean_work": -2.8}}, "agreement": "The methods agree on the sign. In r²SCAN, PBEsol and RPBE it lowers the work of separation of the boundary. They span 0.06 eV, or 12% of the largest."}, "with_the_guest_left_where_that_cut_finds_it": {"form": "added, 0.3 Å beyond the outermost plane of a face", "r²SCAN": {"guest_to_neighbours_A": {"Cu": [1.85, 1.85, 1.88, 1.97]}, "largest_move_of_the_host_A": 0.14, "guest_Bader_charge_e": -1.11, "change_in_work_function_eV": 0.23, "segregation_energy_eV": -1.16}, "change_in_work_of_separation_eV_per_guest": {"r²SCAN": -0.38, "PBEsol": -0.45, "RPBE": -0.44}, "at_this_coverage": {"r²SCAN": {"J_m2": -0.07, "percent_of_the_clean_work": -2.5}}, "agreement": "The methods agree on the sign. In r²SCAN, PBEsol and RPBE it lowers the work of this parting, which isn't the easiest. They span 0.07 eV, or 16% of the largest."}}, "structure": {"about": "The lowest form at the boundary, relaxed in r²SCAN, in Å, from the guest outwards. The boundary is normal to z.", "cell": [[10.727, 0.0, 0.0], [3.576, 7.995, 0.0], [0.0, 0.0, 24.686]], "atoms": "N 0.00 0.00 0.00; Cu 0.01 1.54 1.19; Cu -0.01 1.55 -1.18; Cu -1.94 -0.15 0.01; Cu 1.94 -0.14 0.00; Cu 0.00 -0.96 -1.72; Cu 0.01 -0.97 1.72; Cu -1.81 0.63 2.61; Cu -1.81 0.63 -2.61; Cu 1.81 0.64 -2.61; Cu 1.82 0.63 2.61; Cu -1.81 -2.56 -1.14; Cu -1.81 -2.56 1.14; Cu 1.82 -2.56 -1.14; Cu 1.83 -2.56 1.14; Cu -0.01 3.91 0.00; Cu -1.82 3.05 1.71; Cu 1.82 3.06 -1.70; Cu -1.82 3.06 -1.71; Cu 1.82 3.06 1.71; Cu -3.60 1.45 -1.14; Cu -3.61 1.45 1.14; Cu 3.61 1.45 1.14; Cu 3.61 1.45 -1.14; Cu 3.60 -0.95 1.72; Cu -3.61 -0.96 -1.71; Cu 3.60 -0.95 -1.72; Cu -3.61 -0.97 1.71; Cu 0.00 2.26 -3.44; Cu 0.00 2.26 3.44; Cu 0.00 -0.16 4.17; Cu 0.00 -0.16 -4.17; Cu 1.79 -1.74 -3.42; Cu -1.79 -1.75 3.41; Cu -1.79 -1.75 -3.41; Cu 1.79 -1.74 3.42; Cu 0.01 -3.37 -2.58; Cu 0.01 -3.37 2.58; Cu -3.58 3.88 0.00; Cu 3.59 3.90 0.00; Cu -5.37 -0.12 0.00; Cu -3.58 2.25 -3.42; Cu -3.58 2.25 3.42; Cu 3.59 2.26 3.42; Cu 3.59 2.26 -3.42; Cu -1.79 1.44 4.99; Cu -1.79 1.44 -4.99; Cu 1.79 1.44 -4.99; Cu 1.79 1.44 4.99; Cu -3.58 -0.17 -4.19; Cu -3.58 -0.17 4.19; Cu 3.58 -0.17 -4.19; Cu 3.58 -0.17 4.19; Cu 3.58 -3.38 -2.60; Cu 3.58 -3.38 2.60; Cu -3.59 -3.41 -2.57; Cu -3.59 -3.41 2.57; Cu 0.00 -2.56 4.98; Cu 0.00 -2.56 -4.98; Cu 1.79 3.83 -4.18; Cu 1.80 3.83 4.18; Cu -1.79 3.83 4.19; Cu -1.79 3.83 -4.19; Cu 5.36 0.62 2.60; Cu 5.37 0.62 -2.60; Cu -5.38 -2.55 -1.14; Cu -5.38 -2.56 1.14; Cu -1.79 -0.96 5.79; Cu -1.79 -0.96 -5.79; Cu 1.79 -0.96 -5.80; Cu 1.79 -0.96 5.80; Cu 5.37 3.05 1.70; Cu 5.37 3.05 -1.70; Cu 0.00 3.04 -5.80; Cu 0.00 3.04 5.81; Cu -5.36 -1.76 -3.42; Cu -5.36 -1.76 3.42; Cu 0.00 0.64 6.57; Cu 0.00 0.64 -6.57; Cu -3.57 -2.57 -4.98; Cu -3.57 -2.57 4.98; Cu 3.57 -2.56 -4.99; Cu 3.57 -2.56 4.99; Cu 3.58 3.04 5.80; Cu -3.58 3.04 -5.80; Cu 3.58 3.04 -5.80; Cu -3.58 3.04 5.80; Cu 5.36 1.43 5.00; Cu 5.37 1.44 -5.00; Cu -3.57 0.64 6.58; Cu -3.57 0.64 -6.58; Cu 3.58 0.64 6.58; Cu 3.58 0.64 -6.58; Cu 0.00 -1.75 7.38; Cu 0.00 -1.75 -7.38; Cu -1.78 -3.36 6.57; Cu -1.78 -3.36 -6.57; Cu 1.79 -3.36 -6.57; Cu 1.79 -3.36 6.57; Cu 5.37 3.83 4.18; Cu 5.36 3.84 -4.18; Cu -1.79 2.24 7.39; Cu 1.79 2.25 7.39; Cu -1.79 2.25 -7.39; Cu 1.79 2.25 -7.39; Cu -5.36 -0.96 -5.80; Cu -5.36 -0.96 5.80; Cu -3.57 -1.75 -7.38; Cu -3.57 -1.76 7.38; Cu -1.78 -0.15 8.19; Cu 1.79 -0.15 -8.19; Cu -1.79 -0.15 -8.19; Cu 1.79 -0.15 8.19; Cu 3.58 -1.75 -7.38; Cu 3.58 -1.75 7.39; Cu 0.00 3.85 -8.20; Cu 0.00 3.85 8.20; Cu 0.00 1.43 -8.94; Cu 0.00 1.43 8.95; Cu -5.36 -3.36 -6.57; Cu -5.36 -3.36 6.58; Cu 5.36 2.25 7.39; Cu 5.37 2.25 -7.39; Cu -1.79 -2.57 -8.94; Cu 1.79 -2.57 -8.94; Cu 1.79 -2.57 8.94; Cu -1.78 -2.57 8.95; Cu -3.57 3.85 -8.19; Cu -3.57 3.85 8.20; Cu 3.58 3.85 8.20; Cu 3.58 3.85 -8.20; Cu -3.57 1.43 -8.95; Cu -3.57 1.43 8.95; Cu 3.58 1.43 -8.95; Cu 3.58 1.43 8.95; Cu -5.36 -0.15 -8.20; Cu -5.36 -0.15 8.20; Cu 0.00 -0.93 -9.78; Cu 0.00 -0.93 9.78; Cu -1.78 3.07 9.79; Cu -1.79 3.07 -9.79; Cu 1.79 3.07 9.79; Cu 1.79 3.07 -9.79; Cu -3.57 -0.93 -9.78; Cu -3.57 -0.93 9.78; Cu 3.58 -0.93 -9.79; Cu 3.58 -0.93 9.79; Cu -5.36 -2.57 -8.94; Cu -5.36 -2.57 8.95; Cu -1.79 0.64 -10.67; Cu -1.79 0.64 10.67; Cu 1.79 0.64 -10.67; Cu 1.79 0.64 10.67; Cu 0.00 -3.36 -10.67; Cu 0.00 -3.36 10.67; Cu 0.00 2.22 -11.21; Cu 0.00 2.22 11.21; Cu -1.79 -1.77 -11.21; Cu 1.79 -1.77 -11.21; Cu -1.79 -1.77 11.21; Cu 1.79 -1.77 11.21; Cu 5.37 3.07 9.79; Cu 5.37 3.07 -9.79; Cu -3.57 -3.36 -10.67; Cu -3.57 -3.36 10.67; Cu 3.58 -3.36 -10.67; Cu 3.58 -3.36 10.67; Cu 5.37 0.64 -10.67; Cu 5.37 0.64 10.67; Cu -3.57 2.22 -11.21; Cu -3.57 2.22 11.21; Cu 3.58 2.22 -11.21; Cu 3.58 2.22 11.21; Cu 0.00 -0.23 -12.34; Cu -5.36 -1.77 -11.21; Cu -5.36 -1.77 11.21; Cu -3.57 -0.23 -12.34; Cu 3.58 -0.23 -12.34; Cu -1.79 3.77 -12.34; Cu 1.79 3.77 -12.34; Cu 5.37 3.77 -12.34"}, "run_times": ["relaxations with the learned potential PET-MAD, which propose the guest's sites, 3 runs (108 to 180 atoms): 190 to 507 s each on 16 vCPUs (AMD EPYC, Intel Xeon).", "r²SCAN relaxation in our DFT code, 3 runs (108 to 109 atoms): 95 to 154 s each on 8 vCPUs (AMD EPYC).", "r²SCAN single point, with a search for lower electronic states, in our DFT code, 5 runs (108 to 181 atoms): 36 to 94 s each on one H200.", "r²SCAN single point, with a search for lower electronic states, in our DFT code, 2 runs (108 to 109 atoms): 411 to 414 s each on 16 vCPUs (AMD EPYC).", "PBEsol stresses of the perfect crystal, for its lattice, in our DFT code (1 atoms): 4 s on 16 vCPUs (AMD EPYC).", "PBEsol single point, with a search for lower electronic states, in our DFT code, 3 runs (108 to 180 atoms): 22 to 31 s each on one H200.", "RPBE stresses of the perfect crystal, for its lattice, in our DFT code (1 atoms): 5 s on 16 vCPUs (AMD EPYC).", "RPBE single point, with a search for lower electronic states, in our DFT code, 4 runs (109 to 181 atoms): 30 to 47 s each on one H200.", "RPBE single point, with a search for lower electronic states, in our DFT code (108 atoms): 30 s on one H100.", "r²SCAN relaxation in our DFT code, 6 runs (179 to 181 atoms): 167 to 1,238 s each on 16 vCPUs (AMD EPYC, Intel Xeon).", "r²SCAN relaxation in our DFT code, 7 runs (180 to 181 atoms): 12 to 21 s each on one H200.", "r²SCAN relaxation in our DFT code, 3 runs (180 to 181 atoms): 12 to 15 s each on one H100.", "r²SCAN single point, with a search for lower electronic states, in our DFT code, 4 runs (180 to 181 atoms): 68 to 74 s each on one H100.", "PBEsol single point, with a search for lower electronic states, in our DFT code, 2 runs (180 to 181 atoms): 39 to 44 s each on one H100.", "r²SCAN single point, with a search for lower electronic states, in our DFT code, 2 runs (180 to 181 atoms): 1,097 to 4,132 s each on 32 vCPUs (AMD EPYC, Intel Xeon).", "PBEsol single point, with a search for lower electronic states, in our DFT code, 2 runs (180 to 181 atoms): 980 to 1,740 s each on 32 vCPUs (Intel Xeon).", "RPBE single point, with a search for lower electronic states, in our DFT code, 2 runs (180 to 181 atoms): 1,276 to 1,682 s each on 32 vCPUs (Intel Xeon)."]}